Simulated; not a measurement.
{"formula": "Fr3OsO4", "space_group": "I4/mmm", "property": "effective masses", "method": {"name": "r²SCAN without spin–orbit coupling or phonons, as the bare bands' conductivity masses, averaged over each edge's carriers at 300 K", "program": "The DFT code and BoltzTraP2 26.3.1"}, "notes": ["A carrier's mass is the harmonic mean over directions.", "The distance to the next band is the least at one k-point, among the states within 0.1 eV of the edge.", "The masses are averaged over magnetic domains.", "A density-of-states mass is that of one band with both spins which would hold as many carriers.", "Spin–orbit coupling on its heavy atoms can change the masses markedly.", "The moments are held in their order, which a real crystal may have lost at 300 K. Another order, even of nearly the same energy, can halve or double a heavy mass.", "The remaining notes are on the crystal's structure and ground state.", "Nearly all the compounds of Fr from which the hull is built are copies of like elements' compounds, so a missing competing phase is likelier than usual.", "The magnetic orders were compared without spin–orbit coupling, which is strong on Os, and can change which is lowest.", "r²SCAN can choose the wrong magnetic order, or give one to a crystal that really has none."], "caution": "Some of these results are doubtful; see the notes after them.", "values": {"electron_mass_mₑ": 12, "electron_masses_by_direction_mₑ": {"in the ab plane": 11, "along c": 15}, "electron_density_of_states_mass_mₑ": 5.0, "effective_density_of_conduction_states_at_300_K_per_cm3": 2.8e+20, "distance_to_the_next_conduction_band_of_its_spin_eV": 0.04, "distance_to_the_conduction_bottom_of_the_other_spin_eV": 0.2, "hole_mass_mₑ": 9.0, "hole_masses_by_direction_mₑ": {"in the ab plane": 10, "along c": 7.5}, "hole_density_of_states_mass_mₑ": 4.2, "effective_density_of_valence_states_at_300_K_per_cm3": 2.2e+20, "distance_to_the_next_valence_band_of_its_spin_eV": 0.09, "distance_to_the_valence_top_of_the_other_spin_eV": 1.71}, "structure": {"cell": {"a": 6.97, "c": 8.128}, "sites": [["Fr", "2a", 0, 0, 0], ["Fr", "4d", 0, 0.5, 0.25], ["Os", "2b", 0, 0, 0.5], ["O", "8h", 0.3133, 0.3133, 0]], "relaxed_in": "r²SCAN", "starting_structure": "a guess, made by putting other elements into another crystal's structure, with its cell estimated from like compounds, by learned potentials and a fit to DFT's volumes"}, "ground_state": {"method": "r²SCAN", "program": "dft", "energy_above_hull_meV_per_atom": 0, "magnetic_order": "ferromagnetic", "kind_of_order_is_decided_in_this_method": false}, "notes_on_the_results": {"notes": ["The gap of these bands, 0.29 eV, is well under HSE06's, 1.62, but HSE06 can overstate the gaps of such compounds, so either may be the nearer.", "The real crystal may be a metal, without these band edges.", "The magnetic cell is twice as large as the crystal's primitive cell. That folds the bands, so the next band can be the same one, brought from another wavevector.", "The remaining notes are on the crystal's structure and ground state.", "The magnetic order is undecided, since the lowest states are too close to rank with confidence.", "A distortion to a lower symmetry shifts atoms by up to 0.07 Å, which is averaged out in the structure that is given.", "Without a U, the gap in r²SCAN of a compound with moments on an open d shell can be several times too narrow."], "on_the_method": {"known_error": "We have no test on magnets or on bands as narrow as its electrons' and holes', whose masses depend strongly on the functional, and whose real carriers often hop as small polarons."}}, "run_times": {"this_property": ["r²SCAN single point with band energies, 4 runs (16 atoms, 108 k-points, spin-polarised): from 45 s (bands at 32 k-points) to 2.9 min (bands at 320 k-points) on 16 vCPUs, summing to 5.9 min.", "BoltzTraP2, band interpolation and Boltzmann transport (16 atoms, 8 bands, 155 irreducible k-points): 3 s on 4 vCPUs (AMD EPYC).", "Together these used 95 vCPU-minutes."]}}